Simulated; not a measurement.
{"title": "Ordered monolayers of R–PO(OH)₂ (R = 1H,1H,2H,2H-perfluorodecyl) on bare wurtzite ZnO(10-10)", "method": "Plane-wave PAW DFT in VASP 6.6.1, at 0 K with no vibrations. rev-vdW-DF2 relaxed the structures, and r²SCAN+rVV10, optB88-vdW and BEEF-vdW are single points on those. The three vdW-DFs use VASP's recommended PAW datasets at 500 eV, and r²SCAN+rVV10 harder ones at 600 eV. The single points have real-space projectors, a dipole correction and on a metal a finer mesh of k-points than the relaxations. Smearing is Gaussian, of 0.15 eV on a metal and otherwise 0.03, and energies are extrapolated to none. At each density, rigid molecules with extended chains were packed from random starts, the learned potential PET-MAD-S with D3 relaxed and varied the best of those, and DFT relaxed the lowest few. The free molecule is the lowest of up to four conformers, with its chain extended. A second search on the potential began from the lowest arrangements of the heads and their protons that it had found with ethyl tails.", "known_errors": "This kind of calculation missed our marks against measured monolayers, each of which was compared at its measured density, or else at the one with the lowest energy per molecule. For 33 layers the change of work function was off by 0.5 to 0.6 eV (69 to 87%, by the functional), mostly too negative, which is about as poor as guessing one value. Only 8 of those were measured from a clean face, and there rev-vdW-DF2 was off by 0.4 eV (56%). The tilts of 22 were off by 23° (109%), mostly too large. The thicknesses of 13 were off by 18%, and the densities of 18 by 19%, both mostly too small. The energies are unchecked. A second, harder search of 55 random layers found a packing over 0.1 eV lower for 3 of them, by up to 0.3 eV (16%). It moved their changes of work function, which depend strongly on the packing, by about 0.14 eV (12%) on average, and by up to 1.6 eV. Finer k-points moved 16 layers' energies by at most 0.02 eV (0.3% on average). The layer is a perfect crystal with at most three molecules in its cell, on a flat face. So small a cell can space the heads unevenly, which overstates a layer's crowding. A real layer has disordered chains, domains and pinholes, and may rebuild the face, as thiolates do on Cu, Ag and Au by binding adatoms. The search started from the stated form of the head, with acidic protons free to move, so another form may be lower. No barrier to forming the layer, or to its falling apart, was calculated. The energies leave out the entropy that a gas loses on binding, and any solvent, so they don't by themselves say which density forms. ", "face": {"name": "bare wurtzite ZnO(10-10)", "made": "The slab was cut from the bulk crystal, with 4 bilayers, of which the lowest 2 are held. Its back is bare and relaxed. It keeps the lattice constants of r²SCAN+rVV10, and was relaxed again in each layer's own cell."}, "molecule": {"formula": "C₁₀H₆F₁₇O₃P", "smiles": "OP(=O)(O)CCC(F)(F)C(F)(F)C(F)(F)C(F)(F)C(F)(F)C(F)(F)C(F)(F)C(F)(F)F", "R": "1H,1H,2H,2H-perfluorodecyl"}, "equation": "R–PO(OH)₂ → RPO₃H* + H*", "notation": "* marks what is on the face, and a negative energy is downhill from the clean face and the gas. The H* is on one of the face's anions. A tilt is from the face's normal, and the thickness runs from the clean face's highest atom to each molecule's highest, both other than H, and is averaged over the cell's molecules. The change of work function is that of the vacuum level over the face, against that under the slab. It leaves out band bending.", "layers": [{"molecules_per_nm²": 2.98, "area_per_molecule_Å²": 33.5, "molecules_in_the_cell": 1, "k_points": "3×3", "energy_of_the_equation_per_molecule_eV": {"rev-vdW-DF2": -3.97, "r²SCAN+rVV10": -4.37, "optB88-vdW": -4.53, "BEEF-vdW": -3.83}, "energy_per_area_in_rev-vdW-DF2_eV_per_nm²": -11.8, "change_of_work_function_eV": {"rev-vdW-DF2": 1.15, "r²SCAN+rVV10": 1.26, "optB88-vdW": 1.17, "BEEF-vdW": 1.29}, "tilt_of_each_tail_degrees": [37], "thickness_Å": 14.2, "gauche_bonds_within_the_cell's_tails": 0, "each_molecule's_bonds_to_the_face_Å": ["O–Zn 1.94, O–Zn 1.99"], "packings_relaxed_with_the_potential": 240, "DFT's_other_packings_above_it_eV_per_molecule": [0.01, 0.19]}, {"molecules_per_nm²": 2.39, "area_per_molecule_Å²": 41.9, "molecules_in_the_cell": 2, "k_points": "1×3", "energy_of_the_equation_per_molecule_eV": {"rev-vdW-DF2": -3.93, "r²SCAN+rVV10": -4.35, "optB88-vdW": -4.5, "BEEF-vdW": -3.76}, "energy_per_area_in_rev-vdW-DF2_eV_per_nm²": -9.4, "change_of_work_function_eV": {"rev-vdW-DF2": 0.19, "r²SCAN+rVV10": 0.28, "optB88-vdW": 0.2, "BEEF-vdW": 0.3}, "tilt_of_each_tail_degrees": [53, 54], "thickness_Å": 11.7, "gauche_bonds_within_the_cell's_tails": 1, "each_molecule's_bonds_to_the_face_Å": ["O–Zn 1.92, O–Zn 1.98", "O–Zn 1.94, O–Zn 2.00"], "packings_relaxed_with_the_potential": 479, "DFT's_other_packings_above_it_eV_per_molecule": [0.04, 0.15]}, {"molecules_per_nm²": 1.99, "area_per_molecule_Å²": 50.3, "molecules_in_the_cell": 1, "k_points": "2×3", "energy_of_the_equation_per_molecule_eV": {"rev-vdW-DF2": -3.81, "r²SCAN+rVV10": -4.26, "optB88-vdW": -4.38, "BEEF-vdW": -3.64}, "energy_per_area_in_rev-vdW-DF2_eV_per_nm²": -7.6, "change_of_work_function_eV": {"rev-vdW-DF2": 0.47, "r²SCAN+rVV10": 0.53, "optB88-vdW": 0.47, "BEEF-vdW": 0.55}, "tilt_of_each_tail_degrees": [62], "thickness_Å": 10.6, "gauche_bonds_within_the_cell's_tails": 0, "each_molecule's_bonds_to_the_face_Å": ["O–Zn 1.92, O–Zn 1.99"], "packings_relaxed_with_the_potential": 240, "DFT's_other_packings_above_it_eV_per_molecule": [0.03, 0.03]}], "between_the_densities": {"molecules_per_nm²_with_the_lowest_energy_per_molecule": {"rev-vdW-DF2": 2.98, "r²SCAN+rVV10": 2.98, "optB88-vdW": 2.98, "BEEF-vdW": 2.98}, "one_density_is_within_0.05_eV_of_the_lowest_in_every_method": true, "energy_of_each_added_molecule_eV": {"from 1.99 to 2.39 per nm²": {"rev-vdW-DF2": -4.5, "r²SCAN+rVV10": -4.8, "optB88-vdW": -5.1, "BEEF-vdW": -4.3}, "from 2.39 to 2.98 per nm²": {"rev-vdW-DF2": -4.2, "r²SCAN+rVV10": -4.5, "optB88-vdW": -4.7, "BEEF-vdW": -4.1}}, "note": "An added molecule's energy is a small difference between two layers, which magnifies their errors several times."}, "structure_of_one_layer": {"molecules_per_nm²": 2.98, "cell_Å": [[-3.226, 5.196, 0.0], [-3.226, -5.196, 0.0], [0.0, 0.0, 42.0]], "atoms_Å": ["Zn -4.84 0.16 1.34 held", "O -1.61 1.97 1.00 held", "Zn -3.23 2.58 1.82 held", "O -3.23 4.54 1.96 held", "Zn -3.23 5.18 3.88 held", "O -3.22 1.94 3.77 held", "Zn -1.61 2.56 4.68 held", "O -4.84 -0.67 4.76 held", "Zn -4.83 -0.03 6.64", "O -1.61 1.95 6.60", "Zn -3.23 2.57 7.56", "O -3.22 4.57 7.62", "Zn -3.13 5.16 9.52", "O -3.27 1.95 9.43", "Zn -4.89 -2.67 10.48", "O -4.81 -0.72 10.49", "Zn -1.62 0.16 1.34 held", "O -4.84 1.97 1.00 held", "Zn -3.23 -2.62 1.82 held", "O -3.23 -0.66 1.96 held", "Zn -3.23 -0.02 3.88 held", "O -3.22 -3.26 3.77 held", "Zn -4.84 2.56 4.68 held", "O -1.61 -0.67 4.76 held", "Zn -1.61 -0.03 6.65", "O -4.85 1.95 6.60", "Zn -3.22 -2.67 7.61", "O -3.22 -0.68 7.58", "Zn -3.31 -0.03 9.43", "O -3.22 -3.25 9.54", "Zn -1.62 -2.65 10.51", "O -1.62 -0.64 10.37", "O -4.36 2.35 12.38", "P -3.34 1.31 12.86", "O -1.99 1.38 12.08", "O -3.92 -0.15 12.78", "C -2.96 1.60 14.59", "C -1.87 0.64 15.11", "C -1.40 1.10 16.47", "F -2.48 1.22 17.32", "F -0.81 2.35 16.37", "C -0.35 0.15 17.14", "F -0.94 -1.06 17.35", "F 0.68 -0.03 16.24", "C 0.25 0.67 18.49", "F -0.77 1.15 19.26", "F 1.11 1.69 18.21", "C 1.02 -0.41 19.33", "F 0.11 -1.27 19.87", "F 1.85 -1.10 18.51", "C 1.87 0.22 20.50", "F 3.03 0.71 19.97", "F 1.18 1.26 21.06", "C 2.23 -0.80 21.63", "F 2.52 -2.00 21.06", "F 1.14 -0.95 22.44", "C 3.45 -0.36 22.50", "F 4.59 -0.55 21.78", "F 3.34 0.97 22.81", "C 3.61 -1.15 23.84", "F 2.64 -0.82 24.72", "F 3.56 -2.48 23.62", "F 4.81 -0.85 24.39", "H -4.37 -0.39 11.85", "H -3.89 1.50 15.18", "H -2.61 2.64 14.66", "H -1.01 0.62 14.43", "H -2.26 -0.39 15.19", "H -1.67 -0.16 11.24"]}, "run_times": ["rev-vdW-DF2 relaxation of a molecule in VASP, with the learned potential PET-MAD-S choosing the steps, 3 runs (37 atoms): 749 to 2,086 s each on 32 vCPUs (AMD EPYC).", "single points of a molecule in VASP, in rev-vdW-DF2, optB88-vdW, BEEF-vdW (37 atoms): 1,159 s on 32 vCPUs (AMD EPYC).", "single points of a molecule in VASP, in r²SCAN+rVV10 (37 atoms): 684 s on 32 vCPUs (AMD EPYC).", "search over packings with the learned potential PET-MAD-S and D3, 20 runs (45 to 85 atoms): 221 to 603 s each on 16 vCPUs (AMD EPYC, Intel Xeon).", "rev-vdW-DF2 relaxation in VASP, with the learned potential PET-MAD-S choosing the steps, 12 runs (69 to 154 atoms): 430 to 2,939 s each on 32 vCPUs (AMD EPYC, Intel Xeon).", "rev-vdW-DF2 relaxation in VASP, with the learned potential PET-MAD-S choosing the steps, 5 runs (32 to 48 atoms): 331 to 629 s each on 16 vCPUs (AMD EPYC, Intel Xeon).", "single points in VASP, in rev-vdW-DF2, optB88-vdW, BEEF-vdW, 4 runs (69 to 154 atoms): 523 to 3,499 s each on 32 vCPUs (AMD EPYC, Intel Xeon).", "single points in VASP, in r²SCAN+rVV10, 6 runs (32 to 154 atoms): 584 to 2,880 s each on 32 vCPUs (AMD EPYC, Intel Xeon).", "single points in VASP, in rev-vdW-DF2, with spin, 3 runs (69 to 154 atoms): 512 to 1,532 s each on 32 vCPUs (AMD EPYC).", "single points in VASP, in rev-vdW-DF2, optB88-vdW, BEEF-vdW, 2 runs (32 to 48 atoms): 1,223 to 1,798 s each on 16 vCPUs (AMD EPYC).", "search over packings with the learned potential PET-MAD-S and D3, 10 runs (106 to 154 atoms): 770 to 1,847 s each on 32 vCPUs (AMD EPYC, Intel Xeon)."]}